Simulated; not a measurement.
{"formula": "La2Pd3AgSi4", "space_group": "P-4m2", "property": "Bader charges", "method": {"name": "r²SCAN, with Bader's analysis of the density", "program": "our DFT code", "known_error": "In our tests on over 100 crystals, our DFT code's and VASP's mean charges of an element differed by 0.01 e in the median, and by about 0.3 e at most, in perchlorates, where our DFT code's match a calculation with all the electrons."}, "notes": ["Sites are numbered by element in the order of the structure's list, and are given only where an element's atoms differ by 0.05 e or more.", "A Bader charge is not an oxidation state: in a salt it's usually smaller, and in an alloy it also counts how the atoms share the space.", "Our own script averages the atoms' charges, and gives any maximum of the density on a bond between two like atoms of a non-metal or metalloid to those atoms.", "Electrons between the atoms, as in an electride, count as an atom's unless the density has a maximum there."], "structure": {"cell": {"a": 4.3, "c": 10.105}, "sites": [["La", "2g", 0, 0.5, 0.2552], ["Pd", "1a", 0, 0, 0], ["Pd", "2g", 0, 0.5, 0.6167], ["Ag", "1b", 0.5, 0.5, 0], ["Si", "1c", 0.5, 0.5, 0.5], ["Si", "1d", 0, 0, 0.5], ["Si", "2g", 0, 0.5, 0.8619]], "relaxed_in": "r²SCAN", "starting_structure": "a guess, made by putting other elements into a known structure and scaling its cell"}, "values": {"mean_charges_e": {"La": 1.58, "Pd": -1.04, "Ag": -0.43, "Si": 0.09}, "charges_of_unlike_sites_e": {"Pd1": -0.73, "Pd2": -1.19, "Si1": 0.3, "Si2": 0.29, "Si3": -0.11}, "mean_basin_volumes_Å3": {"La": 21.0, "Pd": 20.4, "Ag": 18.9, "Si": 16.2}}, "ground_state": {"method": "r²SCAN", "program": "our DFT code", "energy_above_hull_meV_per_atom": 34, "magnetic_order": "none"}, "run_times": {"this_property": ["Our DFT code, r²SCAN single point with Bader charges (10 atoms, 486 k-points): 42 s on 4 vCPUs (AMD EPYC)."]}}